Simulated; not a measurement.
{"title": "Ordered monolayers of R–NH₂ (R = octadecyl) on bare Mo(110)", "method": "Plane-wave PAW DFT in VASP 6.6.1, at 0 K with no vibrations. rev-vdW-DF2 relaxed the structures, and r²SCAN+rVV10, optB88-vdW and BEEF-vdW are single points on those. The three vdW-DFs use VASP's recommended PAW datasets at 500 eV, and r²SCAN+rVV10 harder ones at 600 eV. The single points have real-space projectors, a dipole correction and on a metal a finer mesh of k-points than the relaxations. Smearing is Gaussian, of 0.15 eV on a metal and otherwise 0.03, and energies are extrapolated to none. At each density, rigid molecules with extended chains were packed from random starts, the learned potential PET-MAD-S with D3 relaxed and varied the best of those, and DFT relaxed the lowest few. The free molecule is the lowest of up to four conformers, with its chain extended.", "known_errors": "This kind of calculation missed our marks against measured monolayers, each of which was compared at its measured density, or else at the one with the lowest energy per molecule. For 33 layers the change of work function was off by 0.5 to 0.6 eV (69 to 87%, by the functional), mostly too negative, which is about as poor as guessing one value. Only 8 of those were measured from a clean face, and there rev-vdW-DF2 was off by 0.4 eV (56%). The tilts of 22 were off by 23° (109%), mostly too large. The thicknesses of 13 were off by 18%, and the densities of 18 by 19%, both mostly too small. The energies are unchecked. A second, harder search of 55 random layers found a packing over 0.1 eV lower for 3 of them, by up to 0.3 eV (16%). It moved their changes of work function, which depend strongly on the packing, by about 0.14 eV (12%) on average, and by up to 1.6 eV. Finer k-points moved 16 layers' energies by at most 0.02 eV (0.3% on average). The layer is a perfect crystal with at most three molecules in its cell, on a flat face. So small a cell can space the heads unevenly, which overstates a layer's crowding. A real layer has disordered chains, domains and pinholes, and may rebuild the face, as thiolates do on Cu, Ag and Au by binding adatoms. The search started from the stated form of the head, with acidic protons free to move, so another form may be lower. No barrier to forming the layer, or to its falling apart, was calculated. The energies leave out the entropy that a gas loses on binding, and any solvent, so they don't by themselves say which density forms. ", "face": {"name": "bare Mo(110)", "made": "The slab was cut from the bulk crystal, with 4 atomic layers. The lowest 2 are held at the bulk's places. It keeps the lattice constants of r²SCAN+rVV10, and was relaxed again in each layer's own cell."}, "molecule": {"formula": "C₁₈H₃₉N", "smiles": "NCCCCCCCCCCCCCCCCCC", "R": "octadecyl"}, "equation": "R–NH₂ → RNH₂*", "notation": "* marks what is on the face, and a negative energy is downhill from the clean face and the gas. A tilt is from the face's normal, and the thickness runs from the clean face's highest atom to each molecule's highest, both other than H, and is averaged over the cell's molecules. The change of work function is that of the vacuum level over the face, against that under the slab.", "layers": [{"molecules_per_nm²": 4.77, "area_per_molecule_Å²": 21.0, "molecules_in_the_cell": 1, "k_points": "9×10", "energy_of_the_equation_per_molecule_eV": {"rev-vdW-DF2": -2.5, "r²SCAN+rVV10": -2.55, "optB88-vdW": -3.11, "BEEF-vdW": -1.97}, "energy_per_area_in_rev-vdW-DF2_eV_per_nm²": -11.9, "change_of_work_function_eV": {"rev-vdW-DF2": -2.74, "r²SCAN+rVV10": -2.91, "optB88-vdW": -2.75, "BEEF-vdW": -2.7}, "work_function_of_the_clean_slab_eV": {"rev-vdW-DF2": 4.82, "r²SCAN+rVV10": 4.76, "optB88-vdW": 4.85, "BEEF-vdW": 4.79}, "tilt_of_each_tail_degrees": [32], "thickness_Å": 22.1, "gauche_bonds_within_the_cell's_tails": 0, "each_molecule's_bonds_to_the_face_Å": ["N–Mo 2.33"], "packings_relaxed_with_the_potential": 69, "DFT's_other_packings_above_it_eV_per_molecule": [0.04, 0.04]}, {"molecules_per_nm²": 4.09, "area_per_molecule_Å²": 24.5, "molecules_in_the_cell": 2, "k_points": "5×8", "energy_of_the_equation_per_molecule_eV": {"rev-vdW-DF2": -2.53, "r²SCAN+rVV10": -2.63, "optB88-vdW": -3.15, "BEEF-vdW": -1.86}, "energy_per_area_in_rev-vdW-DF2_eV_per_nm²": -10.3, "change_of_work_function_eV": {"rev-vdW-DF2": -2.51, "r²SCAN+rVV10": -2.64, "optB88-vdW": -2.51, "BEEF-vdW": -2.47}, "work_function_of_the_clean_slab_eV": {"rev-vdW-DF2": 4.83, "r²SCAN+rVV10": 4.77, "optB88-vdW": 4.85, "BEEF-vdW": 4.8}, "tilt_of_each_tail_degrees": [46, 45], "thickness_Å": 18.6, "gauche_bonds_within_the_cell's_tails": 0, "each_molecule's_bonds_to_the_face_Å": ["N–Mo 2.33", "N–Mo 2.32"], "packings_relaxed_with_the_potential": 78, "DFT's_other_packings_above_it_eV_per_molecule": [0.05, 0.09]}, {"molecules_per_nm²": 3.58, "area_per_molecule_Å²": 28.0, "molecules_in_the_cell": 1, "k_points": "8×8", "energy_of_the_equation_per_molecule_eV": {"rev-vdW-DF2": -2.64, "r²SCAN+rVV10": -2.75, "optB88-vdW": -3.26, "BEEF-vdW": -1.97}, "energy_per_area_in_rev-vdW-DF2_eV_per_nm²": -9.4, "change_of_work_function_eV": {"rev-vdW-DF2": -2.24, "r²SCAN+rVV10": -2.34, "optB88-vdW": -2.24, "BEEF-vdW": -2.19}, "work_function_of_the_clean_slab_eV": {"rev-vdW-DF2": 4.86, "r²SCAN+rVV10": 4.76, "optB88-vdW": 4.84, "BEEF-vdW": 4.79}, "tilt_of_each_tail_degrees": [52], "thickness_Å": 16.4, "gauche_bonds_within_the_cell's_tails": 0, "each_molecule's_bonds_to_the_face_Å": ["N–Mo 2.32"], "packings_relaxed_with_the_potential": 78, "DFT's_other_packings_above_it_eV_per_molecule": [0.08, 0.16]}], "between_the_densities": {"molecules_per_nm²_with_the_lowest_energy_per_molecule": {"rev-vdW-DF2": 3.58, "r²SCAN+rVV10": 3.58, "optB88-vdW": 3.58, "BEEF-vdW": 4.77}, "one_density_is_within_0.05_eV_of_the_lowest_in_every_method": true, "energy_of_each_added_molecule_eV": {"from 3.58 to 4.09 per nm²": {"rev-vdW-DF2": -1.8, "r²SCAN+rVV10": -1.8, "optB88-vdW": -2.4, "BEEF-vdW": -1.1}, "from 4.09 to 4.77 per nm²": {"rev-vdW-DF2": -2.3, "r²SCAN+rVV10": -2.1, "optB88-vdW": -2.9, "BEEF-vdW": -2.6}}, "note": "An added molecule's energy is a small difference between two layers, which magnifies their errors several times."}, "structure_of_one_layer": {"molecules_per_nm²": 4.77, "cell_Å": [[0.908, 5.134, 0.0], [-3.63, 2.567, 0.0], [0.0, 0.0, 48.0]], "atoms_Å": ["Mo -2.72 3.85 1.00 held", "Mo -1.82 5.13 3.22 held", "Mo -1.82 1.28 5.46", "Mo -0.92 2.58 7.57", "Mo 0.00 3.85 1.00 held", "Mo 0.00 0.00 3.22 held", "Mo -2.73 3.84 5.44", "Mo -1.83 5.12 7.56", "Mo -1.82 1.28 1.00 held", "Mo -0.91 2.57 3.22 held", "Mo 0.00 3.85 5.44", "Mo 0.01 -0.01 7.72", "N 0.72 5.10 10.05", "C 0.81 6.33 10.85", "C 0.39 6.18 12.31", "C 0.47 7.52 13.06", "C 0.01 7.44 14.51", "C 0.08 8.79 15.23", "C -0.38 8.74 16.68", "C -0.32 10.10 17.39", "C -0.78 10.05 18.85", "C -0.72 11.40 19.55", "C -1.19 11.35 21.01", "C -1.13 12.70 21.72", "C -1.59 12.65 23.17", "C -1.53 14.00 23.88", "C -2.00 13.95 25.34", "C -1.93 15.30 26.05", "C -2.39 15.24 27.51", "C -2.29 16.60 28.22", "C -2.75 16.54 29.67", "H 1.40 4.40 10.35", "H -0.21 4.67 10.11", "H 0.19 7.10 10.34", "H 1.85 6.70 10.77", "H -0.65 5.79 12.35", "H 1.02 5.43 12.82", "H -0.14 8.27 12.52", "H 1.51 7.90 13.02", "H 0.63 6.71 15.06", "H -1.03 7.06 14.56", "H -0.54 9.53 14.67", "H 1.12 9.18 15.18", "H 0.24 8.01 17.24", "H -1.42 8.36 16.73", "H -0.93 10.83 16.83", "H 0.72 10.49 17.35", "H -1.82 9.66 18.89", "H -0.16 9.32 19.40", "H 0.32 11.79 19.51", "H -1.33 12.14 18.99", "H -2.22 10.96 21.05", "H -0.57 10.62 21.56", "H -0.09 13.09 21.68", "H -1.74 13.44 21.16", "H -0.98 11.91 23.73", "H -2.63 12.26 23.21", "H -2.14 14.74 23.33", "H -0.49 14.39 23.84", "H -1.39 13.21 25.89", "H -3.04 13.56 25.37", "H -0.88 15.67 26.01", "H -2.54 16.04 25.50", "H -1.78 14.50 28.06", "H -3.43 14.88 27.55", "H -1.25 16.96 28.17", "H -2.90 17.34 27.66", "H -2.13 15.85 30.26", "H -3.79 16.19 29.75", "H -2.70 17.53 30.15"]}, "run_times": ["rev-vdW-DF2 relaxation of a molecule in VASP, with the learned potential PET-MAD-S choosing the steps, 2 runs (58 atoms): 467 to 495 s each on 32 vCPUs (AMD EPYC).", "single points of a molecule in VASP, in rev-vdW-DF2, optB88-vdW, BEEF-vdW (58 atoms): 461 s on 32 vCPUs (AMD EPYC).", "single points of a molecule in VASP, in r²SCAN+rVV10 (58 atoms): 605 s on 32 vCPUs (AMD EPYC).", "search over packings with the learned potential PET-MAD-S and D3, 2 runs (70 to 74 atoms): 338 to 347 s each on 16 vCPUs (AMD EPYC).", "rev-vdW-DF2 relaxation in VASP, with the learned potential PET-MAD-S choosing the steps, 9 runs (70 to 144 atoms): 2,138 to 11,175 s each on 32 vCPUs (AMD EPYC, Intel Xeon).", "rev-vdW-DF2 relaxation in VASP, with the learned potential PET-MAD-S choosing the steps, 10 runs (12 to 28 atoms): 818 to 4,576 s each on 16 vCPUs (AMD EPYC).", "single points in VASP, in rev-vdW-DF2, optB88-vdW, BEEF-vdW, 7 runs (70 to 144 atoms): 1,917 to 7,337 s each on 32 vCPUs (AMD EPYC, Intel Xeon).", "single points in VASP, in r²SCAN+rVV10, 6 runs (12 to 144 atoms): 2,198 to 12,380 s each on 32 vCPUs (AMD EPYC).", "single points in VASP, in rev-vdW-DF2, with spin, 3 runs (70 to 144 atoms): 778 to 3,228 s each on 32 vCPUs (AMD EPYC, Intel Xeon).", "single points in VASP, in rev-vdW-DF2, optB88-vdW, BEEF-vdW, 7 runs (12 to 28 atoms): 1,532 to 8,327 s each on 16 vCPUs (AMD EPYC).", "search over packings with the learned potential PET-MAD-S and D3 (144 atoms): 750 s on 32 vCPUs (AMD EPYC)."]}